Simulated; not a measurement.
{"material": "P4₂/mnm IrO₂(100) on F-43m ZnS(110)", "family": "metals on semiconductors and insulators", "design": {"substrate": "ZnS", "film": "IrO2", "fit": 1}, "method": "One abrupt interface between two stoichiometric slabs in vacuum, at 0 K, with the film strained to the substrate. Indices are on the axes of each space group's standard setting. Each crystal was relaxed beforehand in r²SCAN+rVV10 in VASP. The learned potential PET-MAD ranked its faces and endings, and with D3 chose the arrangement, and but for magnetic metals and some other magnets set the film's thinning and inner displacements and each slab's far face, which DFT holds as they are. r²SCAN+rVV10 in our DFT code (PAW, 480 eV, dipole correction) relaxed up to 6 Å on each side of the interface, and the same atoms of each slab alone, for up to three pairs of endings. The values are those of the pair with the highest work of separation less the cost of its two cuts, which is the potential's less what the bare slabs gain in DFT. Band edges are those of the unstrained bulk crystals in HSE06, plus any spin–orbit shift from r²SCAN in VASP, lined up by the atoms' potentials in each slab's middle, and followed to the interface along any field there.", "check_against_measurements": {"summary": "The barriers were compared with published measurements on 249 pairs, whatever face was measured and with a pair's two barriers related by its measured gap, and were 0.45 eV off for electrons and 0.53 for holes (root mean square), with the largest misses on wide gaps. Their differences between two substrates under one metal beat predicting none, though for electrons only narrowly without the gaps of over 5 eV, but those between two metals on one substrate didn't: they were 0.44 eV off against 0.38, though 70% of those measured at 0.2 eV or more had the right sign. The works were compared with those of 62 pairs, mostly from liquid drops on ceramics or glass and then raised by 28% (the median by which the solid metals' calculated surface energies exceed their liquids' measured surface tensions), and were 0.76 J/m² too high on average, most of all on nitrides, SiC and diamond, and their differences were worse than predicting none (1.04 against 0.54 J/m²). The dipole is unchecked. Where two metals' barriers were calculated to differ by 0.65 eV or more, the measured difference was typically a third of that, so a ranking of metals is the calculation's, and may not hold in real contacts. The 25 electron barriers that were calculated at 0.6 eV or less, with 1.5 eV or more for holes, were 0.5 eV too low on average. About a fifth of the library was added after this comparison: most of its magnets, ordered alloys and semimetals, every crystal of over 24 atoms, and those with Pr, Nd or a noble gas. Eleven electron barriers with those metals, seven of them Cr's, were then 0.77 eV off, or 0.43 without Cr on BN, which was 2.2 eV too low. Three more were stopped unfinished.", "properties": {"electron barrier": {"bar": "missed, with an error in a change of substrate of 0.63 eV, against a bar of 0.40 and 1.31 for predicting no change", "least_change_taken_as_resolved": "0.65 eV"}, "hole barrier": {"bar": "missed, with an error in a change of substrate of 0.80 eV, against a bar of 0.40 and 1.71 for predicting no change", "least_change_taken_as_resolved": "0.8 eV"}}, "failed": {"a barrier's change between two metals on one substrate": "an error of 0.44 eV, against a bar of 0.40 and 0.38 for predicting no change", "work of separation": "an error in a change of 1.04 J/m², against a bar of 0.45 and 0.54 for predicting no change"}}, "known_limit": "Against measurements of liquid metals on crystals with a gap, this method's works of separation did worse than predicting no change. They are those of ideal, clean faces, and can be many times the measured ones, above all on diamond, SiC and nitrides. Our DFT code often warns that a k-mesh, which is shifted off Γ, lacks the crystal's symmetry. For 107 bulk crystals with that warning, the HSE06 gaps were within 0.1 eV of VASP's. Its effect on the slabs is untested.", "warnings": ["Nothing tests how far the two crystals would react in time, or whether this interface could be grown. Other faces, endings or oxygen contents can give very different values."], "substrate": {"formula": "ZnS", "space_group": "F-43m", "lattice_lengths_A": [5.37, 5.37, 5.37], "face": "(110)", "cells_in_the_ending": 1, "outer_planes_before_relaxing": "ZnS, ZnS at 1.9 Å", "on_the_relaxed_bare_face": "each element's outermost atom lies at a depth of 0.0 Å for S and 0.6 Å for Zn", "hse06_gap_eV": 3.4, "r2scan_rvv10_gap_without_spin_orbit_coupling_eV": 2.7, "spin_orbit_coupling_included": true, "bare_ionisation_energy_eV": 6.79, "bare_electron_affinity_eV": 3.39}, "film": {"formula": "IrO2", "space_group": "P4_2/mnm", "lattice_lengths_A": [4.47, 4.47, 3.159], "face": "(100)", "cells_in_the_ending": 1, "outer_planes_before_relaxing": "O, Ir at 0.9 Å, O at 1.7 Å, O at 2.2 Å", "on_the_relaxed_bare_face": "each element's outermost atom lies at a depth of 0.0 Å for O and 0.9 Å for Ir", "note": "The lattice lengths are the unstrained crystal's, and the bare levels the strained film's.", "bare_work_function_eV": 6.11}, "fit": "3 cells of IrO₂(100) on 2 of ZnS(110), with [01-1] along [001], in 40.8 Å² and 94 atoms; the film is strained by −1.8% and −1.9% in the plane and +2.5% along its normal", "values": {"electron_barrier_eV": 1.96, "hole_barrier_eV": 1.44, "work_of_separation_J_per_m2": 1.12, "shortest_distance_across_A": 1.94, "interface_dipole_eV": 0.76}, "standard_errors": {}, "definitions": {"electron_barrier_eV": "The substrate's conduction edge less the Fermi level.", "hole_barrier_eV": "The Fermi level less the substrate's valence edge.", "work_of_separation_J_per_m2": "The energy to part the interface into two relaxed slabs, with the film still strained.", "shortest_distance_across_A": "The shortest distance between an atom of the substrate and one of the film.", "interface_dipole_eV": "How far joining raises the film's levels against the substrate's, from where a common vacuum level puts them."}, "search": ["the learned potential PET-MAD, with D3's dispersion, relaxed 32 placings, and has a work of separation of 0.86 J/m² for this one", "ZnS ends, before relaxing and in one cell of its face, in ZnS, ZnS at 1.9 Å", "IrO₂ ends, before relaxing and in one cell of its face, in O, Ir at 0.9 Å, O at 1.7 Å, O at 2.2 Å"], "other_endings": [], "bonding": "shortest distance across 1.94 Å (O–Zn, the film's atom first); contacts within 1.17 times their covalent radii and 0.7 Å of both atoms' shortest: O–Zn 4.9 per nm² at 1.94–1.99 Å, Ir–S 4.9 per nm² at 2.33–2.44 Å", "structure": {"cell_A": [[0.0, 5.37, 0.0], [-7.595, 0.0, 0.0], [0.0, 0.0, 46.08]], "symbols": "Zn S Zn S Zn S Zn S Zn S Zn S Zn S Zn S Zn S Zn S Zn S Zn S Zn S Zn S Zn S Zn S Zn S Zn S Zn S Zn S O Ir O O Ir O O Ir O O Ir O O Ir O O Ir O O Ir O O Ir O O Ir O O Ir O O Ir O O Ir O O Ir O O Ir O O Ir O O Ir O O Ir O O Ir O", "substrate_atoms": 40, "positions_from_the_learned_potential_A": [[-1.9, 3.07, 7.68], [-0.0, 4.12, 7.12], [-3.8, 5.37, 9.06], [-1.9, 1.34, 9.16], [-1.9, 2.7, 11.06], [-3.8, 4.05, 11.02], [-0.0, 5.37, 12.94], [-1.9, 1.34, 12.94], [-1.9, 2.69, 14.83], [-0.0, 4.03, 14.83], [-3.8, 0.0, 16.73], [-1.9, 1.34, 16.73], [-1.9, 2.69, 18.63], [-3.8, 4.03, 18.63], [-3.87, 0.08, 20.46], [-1.87, 1.29, 20.5], [-1.92, 2.78, 22.24], [-3.82, 4.0, 22.25], [-3.37, 5.25, 24.09], [-2.2, 1.8, 24.29], [-5.7, 3.07, 7.68], [-3.8, 4.12, 7.12], [-7.59, 5.37, 9.06], [-5.7, 1.34, 9.16], [-5.7, 2.7, 11.06], [-7.59, 4.05, 11.02], [-3.8, 5.37, 12.94], [-5.7, 1.34, 12.94], [-5.7, 2.69, 14.83], [-3.8, 4.03, 14.83], [0.0, 0.0, 16.73], [-5.7, 1.34, 16.73], [-5.7, 2.69, 18.63], [0.0, 4.03, 18.63], [-7.53, 5.33, 20.55], [-5.74, 1.43, 20.6], [-5.62, 2.61, 22.74], [-0.01, 4.03, 22.5], [-0.3, 0.4, 24.03], [-5.51, 0.71, 24.14], [-2.15, 1.65, 38.96], [-3.11, 0.31, 37.94], [-1.3, 0.45, 37.08], [-3.81, 1.31, 36.45], [-3.08, 2.97, 35.63], [-2.33, 4.59, 34.77], [-2.33, 1.9, 34.19], [-3.09, 0.29, 33.32], [-1.32, 0.48, 32.46], [-3.85, 1.37, 31.9], [-3.09, 2.98, 31.03], [-2.35, 4.61, 30.18], [-2.36, 1.93, 29.56], [-3.1, 0.27, 28.7], [-1.32, 0.46, 27.95], [-3.82, 1.26, 27.18], [-3.05, 2.89, 26.37], [-2.34, 4.53, 25.57], [-4.69, 5.23, 38.96], [-5.64, 3.89, 37.94], [-3.84, 4.03, 37.08], [-6.34, 4.89, 36.45], [-5.61, 1.18, 35.63], [-4.86, 2.8, 34.77], [-4.86, 0.11, 34.19], [-5.62, 3.87, 33.32], [-3.85, 4.06, 32.46], [-6.38, 4.95, 31.9], [-5.62, 1.19, 31.03], [-4.87, 2.82, 30.19], [-4.88, 0.14, 29.55], [-5.6, 3.86, 28.72], [-3.79, 3.96, 27.9], [-6.34, 4.9, 27.21], [-5.66, 1.28, 26.36], [-4.87, 2.94, 25.65], [-7.22, 3.44, 38.96], [-0.58, 2.1, 37.94], [-6.37, 2.24, 37.08], [-1.28, 3.1, 36.45], [-0.55, 4.76, 35.63], [-7.39, 1.01, 34.77], [-7.39, 3.69, 34.19], [-0.55, 2.08, 33.32], [-6.38, 2.27, 32.46], [-1.32, 3.16, 31.9], [-0.56, 4.77, 31.03], [-7.4, 1.03, 30.2], [-7.4, 3.72, 29.57], [-0.54, 2.08, 28.74], [-6.31, 2.19, 27.99], [-1.26, 3.07, 27.23], [-0.58, 4.78, 26.55], [-7.54, 1.19, 25.83]], "relaxed_positions_A": [[-1.9, 3.07, 7.68], [-0.0, 4.12, 7.12], [-3.8, 5.37, 9.06], [-1.9, 1.34, 9.16], [-1.9, 2.7, 11.06], [-3.8, 4.05, 11.02], [0.0, 5.37, 12.94], [-1.9, 1.34, 12.94], [-1.9, 2.69, 14.83], [0.0, 4.03, 14.83], [-3.8, 0.0, 16.73], [-1.9, 1.34, 16.73], [-1.9, 2.69, 18.63], [-3.8, 4.03, 18.63], [-3.87, 0.09, 20.46], [-1.87, 1.29, 20.51], [-1.92, 2.78, 22.26], [-3.81, 4.01, 22.25], [-3.4, 5.24, 24.13], [-2.22, 1.8, 24.32], [-5.7, 3.07, 7.68], [-3.8, 4.12, 7.12], [-7.59, 5.37, 9.06], [-5.7, 1.34, 9.16], [-5.7, 2.7, 11.06], [-7.59, 4.05, 11.02], [-3.8, 5.37, 12.94], [-5.7, 1.34, 12.94], [-5.7, 2.69, 14.83], [-3.8, 4.03, 14.83], [0.0, 0.0, 16.73], [-5.7, 1.34, 16.73], [-5.7, 2.69, 18.63], [0.0, 4.03, 18.63], [-7.54, 5.33, 20.55], [-5.74, 1.42, 20.59], [-5.63, 2.64, 22.7], [-0.02, 4.04, 22.51], [-0.28, 0.46, 24.03], [-5.51, 0.75, 24.11], [-2.15, 1.65, 38.96], [-3.11, 0.32, 37.93], [-1.3, 0.45, 37.07], [-3.81, 1.32, 36.45], [-3.08, 2.97, 35.63], [-2.33, 4.59, 34.76], [-2.33, 1.91, 34.18], [-3.08, 0.29, 33.32], [-1.32, 0.48, 32.45], [-3.85, 1.38, 31.89], [-3.09, 2.98, 31.02], [-2.34, 4.6, 30.17], [-2.35, 1.91, 29.55], [-3.09, 0.27, 28.7], [-1.27, 0.42, 27.98], [-3.8, 1.24, 27.17], [-3.04, 2.87, 26.36], [-2.32, 4.51, 25.57], [-4.68, 5.23, 38.96], [-5.64, 3.9, 37.93], [-3.83, 4.03, 37.07], [-6.34, 4.9, 36.45], [-5.61, 1.18, 35.63], [-4.86, 2.8, 34.76], [-4.86, 0.12, 34.18], [-5.62, 3.87, 33.32], [-3.85, 4.06, 32.45], [-6.38, 4.96, 31.89], [-5.61, 1.19, 31.02], [-4.86, 2.82, 30.18], [-4.86, 0.12, 29.56], [-5.6, 3.87, 28.71], [-3.78, 3.96, 27.9], [-6.34, 4.9, 27.23], [-5.64, 1.24, 26.38], [-4.87, 2.92, 25.7], [-7.21, 3.44, 38.96], [-0.58, 2.11, 37.93], [-6.37, 2.24, 37.07], [-1.28, 3.11, 36.45], [-0.55, 4.76, 35.63], [-7.39, 1.01, 34.76], [-7.39, 3.7, 34.18], [-0.55, 2.08, 33.32], [-6.38, 2.27, 32.45], [-1.31, 3.17, 31.89], [-0.55, 4.78, 31.02], [-7.4, 1.03, 30.19], [-7.39, 3.72, 29.57], [-0.54, 2.09, 28.73], [-6.3, 2.19, 28.0], [-1.26, 3.06, 27.23], [-0.57, 4.77, 26.52], [-7.53, 1.18, 25.85]], "largest_force_eV_per_A": 0.068}, "run_times": ["structure search with the learned potential PET-MAD and D3 (94 atoms): 208 s on 16 vCPUs (AMD EPYC).", "r²SCAN+rVV10 potentials and edges of a bulk crystal in our DFT code (2 atoms): 4 s on 16 vCPUs (AMD EPYC).", "HSE06 band edges of a bulk crystal in our DFT code (2 atoms): 9 s on 16 vCPUs (Intel Xeon).", "r²SCAN+rVV10 relaxation of a slab in our DFT code, 3 runs (40 to 94 atoms): 27 to 161 s each on 16 vCPUs (AMD EPYC, Intel Xeon).", "r²SCAN+rVV10 single point of a slab in our DFT code, 3 runs (40 to 94 atoms): 27 to 158 s each on 16 vCPUs (AMD EPYC, Intel Xeon)."]}